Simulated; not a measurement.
{"formula": "BeS", "space_group": "R3m", "property": "effective masses", "method": {"name": "r²SCAN without spin–orbit coupling or phonons, as the bare bands' conductivity masses, averaged over each edge's carriers at 300 K", "program": "The DFT code and BoltzTraP2 26.3.1", "known_error": "In our tests against HSE06 with spin–orbit coupling, r²SCAN's mean masses were 8% off for the electrons of 12 semiconductors and 13% off for the holes of nine, which were mostly too light."}, "notes": ["A carrier's mass is the harmonic mean over directions.", "The distance to the next band is the least at one k-point, among the states within 0.1 eV of the edge.", "Coordinates of k are in the reciprocal axes of the conventional cell.", "The remaining notes are on the crystal's structure and ground state.", "The gap in r²SCAN is typically 20 to 30% too narrow, by our tests."], "caution": "Some of these results are doubtful; see the notes after them.", "values": {"electron_mass_mₑ": 0.6, "electron_masses_by_direction_mₑ": {"in the ab plane": 0.4, "along c": 21}, "electron_density_of_states_mass_mₑ": 0.95, "effective_density_of_conduction_states_at_300_K_per_cm3": 2.3e+19, "conduction_bottom_at": "zone-boundary point k = (0, 0.5, 1)", "distance_to_the_next_conduction_band_eV": 0.08, "hole_mass_mₑ": 1.3, "hole_masses_by_direction_mₑ": {"in the ab plane": 1.1, "along c": 3.1}, "hole_density_of_states_mass_mₑ": 1.8, "effective_density_of_valence_states_at_300_K_per_cm3": 6.3e+19, "valence_top_at": "Γ", "distance_to_the_next_valence_band_eV": 0.0}, "structure": {"cell": {"a": 3.442, "c": 168.76}, "sites": [["Be", "3a", 0, 0, 0], ["Be", "3a", 0, 0, 0.0334], ["Be", "3a", 0, 0, 0.0668], ["Be", "3a", 0, 0, 0.1168], ["Be", "3a", 0, 0, 0.1668], ["Be", "3a", 0, 0, 0.2167], ["Be", "3a", 0, 0, 0.2667], ["Be", "3a", 0, 0, 0.3167], ["Be", "3a", 0, 0, 0.3834], ["Be", "3a", 0, 0, 0.4335], ["Be", "3a", 0, 0, 0.4834], ["Be", "3a", 0, 0, 0.5334], ["Be", "3a", 0, 0, 0.5834], ["Be", "3a", 0, 0, 0.6334], ["Be", "3a", 0, 0, 0.6834], ["Be", "3a", 0, 0, 0.7501], ["Be", "3a", 0, 0, 0.8001], ["Be", "3a", 0, 0, 0.8501], ["Be", "3a", 0, 0, 0.9001], ["Be", "3a", 0, 0, 0.95], ["S", "3a", 0, 0, 0.0125], ["S", "3a", 0, 0, 0.0459], ["S", "3a", 0, 0, 0.0793], ["S", "3a", 0, 0, 0.1293], ["S", "3a", 0, 0, 0.1793], ["S", "3a", 0, 0, 0.2292], ["S", "3a", 0, 0, 0.2792], ["S", "3a", 0, 0, 0.3292], ["S", "3a", 0, 0, 0.396], ["S", "3a", 0, 0, 0.446], ["S", "3a", 0, 0, 0.4959], ["S", "3a", 0, 0, 0.5459], ["S", "3a", 0, 0, 0.5959], ["S", "3a", 0, 0, 0.6458], ["S", "3a", 0, 0, 0.6959], ["S", "3a", 0, 0, 0.7626], ["S", "3a", 0, 0, 0.8126], ["S", "3a", 0, 0, 0.8626], ["S", "3a", 0, 0, 0.9126], ["S", "3a", 0, 0, 0.9625]], "relaxed_in": "r²SCAN", "starting_structure": "a guess, made by putting other elements into another crystal's structure, and relaxing or resizing it with learned potentials"}, "ground_state": {"method": "r²SCAN", "program": "dft", "energy_above_hull_meV_per_atom": 0, "magnetic_order": "none"}, "notes_on_the_results": {"notes": ["Two bands meet at the valence top.", "A check of the slopes at some points suggests that the interpolation makes the holes about 9% too heavy."]}, "run_times": {"this_property": ["r²SCAN single point with band energies, 6 runs (40 atoms, 49 k-points): from 20 s (bands at 21 k-points) to 2.5 min (bands at 320 k-points) on 16 vCPUs (AMD EPYC), summing to 6.5 min.", "BoltzTraP2, band interpolation and Boltzmann transport (40 atoms, 25 bands, 182 irreducible k-points): 29 s on 4 vCPUs (AMD EPYC).", "Together these used 1.8 vCPU-hours."]}}